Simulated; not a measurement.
{"material": "amorphous Sb₂₀Ge₁₇Te₅₄.₈S₈.₂", "family": "chalcogenide glasses", "design": {"Ge": 17, "As": 0, "Sb": 20, "Si": 0, "Ga": 0, "chalcogens": {"Te": 87, "S": 13}}, "nominal_atomic_percent": {"Sb": 20, "Ge": 17, "Te": 54.81, "S": 8.19}, "method": "One small cell of this glass, which a learned potential quenched from the melt. r²SCAN-D3 in the DFT code relaxed the atoms without spin, in a cell whose volume the potential had set, and HSE06 was run on the result. A gap lies between a cell's highest filled and lowest empty levels at Γ. The gap without tail states leaves about four orbitals per hundred atoms out of each band. The formation energy is from the elements' crystals, with no correction. The quench is many orders of magnitude faster than any real melt's, and the glass has no hydrogen or pores, so a deposited film may be denser or lighter. This composition may crystallise or unmix when it is really melted. In tests r²SCAN-D3 lowered the potential's resting cells by 20 to 75 meV/atom, so the potential's structures are approximate.", "check_against_measurements": "None of these values has been checked against measurements.", "atoms_in_the_cell": {"Ge": 14, "S": 6, "Sb": 16, "Te": 44}, "shows_crystalline_order": false, "formation_energy_ev_per_atom": -0.013, "r2scan_gap_ev": 0.311, "r2scan_gap_without_tail_states_ev": 1.086, "hse06_gap_ev": 0.425, "hse06_gap_without_tail_states_ev": 1.388, "relaxation": {"converged": true, "steps": 39, "energy_change_ev": -2.643, "largest_force_left_ev_per_angstrom": 0.051}, "structure_from_the_learned_potential": {"cubic_cell_side_angstrom": 13.859, "positions_angstrom": {"Ge": [[1.888, 3.275, 9.455], [11.013, 1.938, 1.046], [11.937, 5.36, 8.456], [1.251, 12.659, 13.858], [8.768, 4.142, 12.617], [0.297, 8.446, 3.075], [8.713, 12.393, 3.176], [6.71, 9.739, 10.7], [8.385, 12.719, 13.254], [9.575, 2.108, 7.057], [7.01, 13.184, 7.736], [12.98, 3.573, 12.009], [3.312, 7.807, 0.394], [6.61, 2.386, 9.477]], "S": [[12.57, 10.019, 2.854], [7.358, 0.108, 9.806], [2.608, 11.802, 12.267], [3.947, 5.733, 1.061], [4.805, 12.796, 7.415], [2.822, 1.204, 10.09]], "Sb": [[12.693, 11.773, 13.036], [13.432, 1.602, 6.097], [7.826, 6.226, 8.291], [0.725, 7.096, 11.025], [10.83, 5.846, 2.779], [1.959, 3.81, 3.475], [8.409, 8.407, 1.171], [4.989, 4.005, 6.011], [0.944, 9.49, 7.713], [5.41, 6.58, 2.888], [8.371, 10.91, 7.067], [13.74, 11.525, 4.47], [4.632, 13.262, 11.899], [5.308, 5.827, 11.748], [9.158, 2.303, 2.975], [1.439, 13.061, 9.736]], "Te": [[2.213, 11.865, 2.236], [10.59, 9.094, 11.066], [1.802, 4.488, 12.006], [12.715, 13.779, 11.094], [13.224, 6.382, 4.333], [3.701, 6.461, 5.14], [4.52, 2.655, 3.485], [11.844, 5.933, 11.186], [13.054, 2.636, 9.236], [2.066, 9.507, 4.847], [7.265, 1.359, 6.045], [1.414, 13.338, 6.792], [10.949, 7.444, 0.442], [0.718, 7.924, 0.52], [11.099, 3.643, 5.564], [0.677, 6.65, 8.15], [9.674, 10.973, 1.126], [10.737, 13.66, 7.499], [13.313, 9.961, 10.56], [4.848, 5.27, 9.038], [6.441, 8.973, 7.896], [9.113, 8.0, 3.874], [9.075, 11.363, 10.503], [10.781, 13.385, 4.591], [8.139, 4.501, 1.479], [12.015, 13.443, 1.594], [7.367, 0.403, 1.827], [10.163, 1.773, 12.46], [1.582, 3.585, 6.296], [12.714, 3.892, 1.074], [9.177, 3.541, 9.247], [7.816, 7.282, 11.495], [4.123, 11.403, 9.239], [3.794, 8.366, 11.681], [7.564, 5.145, 5.616], [4.148, 1.029, 0.484], [6.11, 11.225, 13.301], [0.504, 1.349, 3.374], [12.328, 10.085, 6.625], [6.397, 2.86, 12.172], [1.488, 1.438, 13.8], [10.33, 7.468, 7.57], [7.02, 10.984, 4.548], [4.635, 9.222, 2.147]]}}, "structure_relaxed_by_dft": {"cubic_cell_side_angstrom": 13.859, "positions_angstrom": {"Ge": [[2.393, 2.612, 9.416], [11.028, 2.288, 1.03], [12.148, 5.123, 8.456], [1.44, 12.293, 0.525], [8.657, 4.315, 12.183], [0.318, 8.444, 3.264], [8.457, 12.579, 2.657], [6.457, 9.917, 10.578], [8.633, 12.584, 12.52], [9.517, 2.103, 7.023], [6.883, 13.273, 7.594], [12.847, 3.419, 12.167], [3.582, 7.805, 0.453], [6.652, 2.373, 9.232]], "S": [[12.71, 10.131, 3.083], [7.436, 0.17, 9.635], [2.811, 11.791, 12.67], [4.083, 5.641, 0.855], [4.622, 13.109, 7.511], [2.129, 0.868, 10.997]], "Sb": [[13.044, 10.981, 13.527], [13.074, 1.48, 6.536], [7.638, 6.661, 8.127], [0.689, 7.046, 11.222], [10.893, 6.084, 2.878], [2.116, 4.138, 3.483], [8.462, 8.393, 1.172], [4.899, 4.094, 6.195], [0.398, 9.53, 7.884], [5.592, 6.063, 2.841], [8.194, 11.107, 6.598], [0.401, 11.694, 4.264], [4.48, 13.567, 11.973], [4.825, 5.534, 11.442], [8.907, 2.703, 2.626], [1.2, 12.499, 10.357]], "Te": [[2.724, 11.59, 2.664], [10.096, 8.55, 11.083], [2.308, 4.197, 11.677], [12.622, 13.23, 11.885], [13.285, 6.345, 4.441], [3.782, 6.52, 5.05], [4.892, 3.177, 3.43], [11.844, 5.735, 11.159], [13.473, 2.552, 9.18], [1.858, 9.424, 5.25], [7.272, 1.369, 5.858], [0.556, 12.63, 7.572], [11.353, 7.675, 0.619], [0.911, 7.945, 0.693], [11.123, 3.457, 5.476], [0.739, 6.534, 8.347], [9.602, 10.997, 0.806], [10.817, 13.839, 7.701], [13.244, 9.673, 10.908], [4.709, 6.169, 8.661], [6.333, 9.193, 7.44], [9.22, 8.157, 3.957], [9.088, 11.035, 10.2], [10.545, 13.439, 3.996], [8.135, 4.863, 0.989], [11.846, 13.68, 1.519], [7.515, 0.701, 1.145], [10.339, 2.14, 12.338], [1.638, 3.521, 6.145], [12.884, 4.08, 1.012], [9.1, 3.723, 9.034], [7.578, 7.555, 11.893], [4.172, 11.638, 9.379], [3.699, 8.305, 11.715], [7.464, 5.294, 5.648], [4.109, 1.022, 0.735], [6.267, 11.465, 13.044], [1.171, 1.408, 3.4], [11.596, 9.883, 7.128], [6.376, 2.861, 11.887], [1.304, 1.136, 0.61], [10.588, 7.298, 6.974], [6.699, 11.428, 4.171], [5.318, 9.002, 1.926]]}}, "run_times": ["a learned potential's quench at 0.5 K/ps in LAMMPS, 4 melts to a run, 4 runs (399 to 401 atoms): 6,545 to 6,829 s each on 4 vCPUs (AMD EPYC).", "a learned potential's quench of 6 small cells in LAMMPS (81 atoms): 226 s on 4 vCPUs (AMD EPYC).", "r²SCAN-D3 relaxation, 6 runs (78 to 82 atoms): 182 to 348 s each on 16 vCPUs (AMD EPYC, Intel Xeon).", "r²SCAN-D3 single point, 6 runs (78 to 82 atoms): 12 to 17 s each on 16 vCPUs (AMD EPYC, Intel Xeon).", "HSE06 single point, 6 runs (78 to 82 atoms): 29 to 53 s each on 16 vCPUs (AMD EPYC)."]}